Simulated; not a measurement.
{"material": "F-43m HoNiSb(110) on I-42d CuInS₂(110)", "family": "junctions of semiconductors and insulators", "design": {"substrate": "CuInS2", "film": "HoNiSb", "fit": 1}, "method": "One abrupt interface between two stoichiometric slabs in vacuum, at 0 K, with the film strained to the substrate. Each crystal was relaxed beforehand in r²SCAN+rVV10 in VASP. The learned potential PET-MAD ranked its faces and endings, and with D3 chose the arrangement, and but for a ferromagnet set the film's thinning and inner displacements and each slab's far face, which DFT holds as they are. r²SCAN+rVV10 in our DFT code (PAW, 480 eV, dipole correction) relaxed up to 6 Å on each side of the interface, and the same atoms of each slab alone, for up to three pairs of endings. The values are those of the pair with the highest work of separation less what its two cuts cost in the potential. Band edges are those of the unstrained bulk crystals in HSE06, plus any spin–orbit shift from r²SCAN in VASP, lined up by the atoms' potentials in each slab's middle, and followed to the interface along any field there.", "check_against_measurements": {"summary": "The valence offsets were compared with published measurements on 103 pairs, whatever face was measured, and the conduction offsets on 40, many of them derived from measured gaps. They were 0.91 and 0.93 eV off (root mean square). Half of the valence offsets were within 0.38 eV, but 19 missed by over 1 eV, and the worst by 3.9 eV. Sorted afterwards, those with a face that is said to be made neutral by a partly filled plane, or with a warning of a field, did no better than predicting no change, and those with a gap of over 6 eV were about 1.2 eV off. The work and the dipole are unchecked. About a fifth of the library was added after this comparison: most of its magnets, ordered alloys and semimetals, every crystal of over 24 atoms, and those with Pr, Nd or a noble gas.", "properties": {"valence offset": {"bar": "missed, with a mean error in a change of 0.92 eV, against a bar of 0.35 and 1.76 for predicting no change", "least_change_taken_as_resolved": "0.95 eV"}, "conduction offset": {"bar": "missed, with a mean error in a change of 0.70 eV, against a bar of 0.35 and 1.42 for predicting no change", "least_change_taken_as_resolved": "0.95 eV"}}}, "known_limit": "Where our DFT code holds a lanthanide's 4f shell in the core, it uses pslibrary's PAW files with an added f projector. That projector was set by agreement with VASP, so a repeat in VASP isn't wholly independent. Our DFT code often warns that a k-mesh, which is shifted off Γ, lacks the crystal's symmetry. For 107 bulk crystals with that warning, the HSE06 gaps were within 0.1 eV of VASP's. Its effect on the slabs is untested.", "warnings": ["The 4f electrons of Ho are held in the core, as for a trivalent atom.", "Nothing tests whether the two crystals would react, or whether this interface could be grown. Other faces, endings or oxygen contents can give very different values."], "caution": "Some of these results are doubtful; see the notes after them.", "substrate": {"formula": "CuInS2", "space_group": "I-42d", "lattice_lengths_A": [5.497, 5.497, 11.102], "face": "(110)", "cells_in_the_ending": 1, "outer_planes_before_relaxing": "CuInS₂, CuInS₂ at 2.1 Å", "hse06_gap_eV": 1.19, "spin_orbit_coupling_included": true, "bare_ionisation_energy_eV": 5.83, "bare_electron_affinity_eV": 4.64}, "film": {"formula": "HoNiSb", "space_group": "F-43m", "lattice_lengths_A": [6.273, 6.273, 6.273], "face": "(110)", "cells_in_the_ending": 1, "outer_planes_before_relaxing": "HoNiSb, HoNiSb at 2.2 Å", "hse06_gap_eV": 0.41, "spin_orbit_coupling_included": true, "bare_ionisation_energy_eV": 3.93, "bare_electron_affinity_eV": 3.52}, "fit": "3 cells of HoNiSb(110) on 2 of CuInS₂(110), with [1-1-2] along [1-10], in 86.3 Å² and 186 atoms; the film is strained by +2.2% and +1.2% in the plane and −1.1% along its normal", "values": {"valence_offset_eV": 0.73, "conduction_offset_eV": -0.04, "work_of_separation_J_per_m2": 1.45, "shortest_distance_across_A": 2.29, "interface_dipole_eV": -1.16, "alignment": "between types I and II, as the two conduction edges are nearly level"}, "standard_errors": {}, "definitions": {"valence_offset_eV": "The film's valence edge less the substrate's.", "conduction_offset_eV": "The film's conduction edge less the substrate's.", "work_of_separation_J_per_m2": "The energy to part the interface into two relaxed slabs, with the film still strained.", "shortest_distance_across_A": "The shortest distance between an atom of the substrate and one of the film.", "interface_dipole_eV": "How far joining raises the film's levels against the substrate's, from where a common vacuum level puts them."}, "search": ["the learned potential PET-MAD, with D3's dispersion, relaxed 32 placings, and has a work of separation of 1.54 J/m² for this one", "CuInS₂ ends, before relaxing and in one cell of its face, in CuInS₂, CuInS₂ at 2.1 Å", "HoNiSb ends, before relaxing and in one cell of its face, in HoNiSb, HoNiSb at 2.2 Å", "the potential has no spin, and was given Y in place of Ho"], "other_endings": [], "bonding": "shortest distance across 2.29 Å (Ni–S, the film's atom first); contacts within 1.17 times their covalent radii and 0.7 Å of both atoms' shortest: Ni–S 1.2 per nm² at 2.29 Å, Ni–In 2.3 per nm² at 2.43–2.44 Å, Sb–S 1.2 per nm² at 2.65 Å, Sb–Cu 1.2 per nm² at 2.65 Å, Ho–S 4.6 per nm² at 2.70–2.89 Å, Ho–Cu 2.3 per nm² at 2.97–3.43 Å", "structure": {"cell_A": [[4.459, 6.368, 0.0], [-9.094, 6.368, 0.0], [0.0, 0.0, 57.6]], "symbols": "S Cu In S S Cu In S S Cu In S S Cu In S S Cu In S S Cu In S S Cu In S S Cu In S S Cu In S S Cu In S S Cu In S S Cu In S S Cu In S S Cu In S S Cu In S S Cu In S S Cu In S S Cu In S S Cu In S S Cu In S S Cu In S S Cu In S S Cu In S S Cu In S Ho Ni Sb Ho Ni Sb Ho Ni Sb Ho Ni Sb Ho Ni Sb Ho Ni Sb Ho Ni Sb Ho Ni Sb Ho Ni Sb Ho Ni Sb Ho Ni Sb Ho Ni Sb Ho Ni Sb Ho Ni Sb Ho Ni Sb Ho Ni Sb Ho Ni Sb Ho Ni Sb Ho Ni Sb Ho Ni Sb Ho Ni Sb Ho Ni Sb Ho Ni Sb Ho Ni Sb Ho Ni Sb Ho Ni Sb Ho Ni Sb Ho Ni Sb Ho Ni Sb Ho Ni Sb", "substrate_atoms": 96, "positions_from_the_learned_potential_A": [[-3.39, 7.21, 7.03], [-0.85, 2.98, 7.7], [1.35, 6.0, 7.63], [1.05, 3.77, 6.9], [-4.75, 10.28, 8.97], [2.06, 3.31, 8.88], [-2.25, 6.4, 9.05], [-6.77, 7.34, 9.19], [1.14, 4.06, 10.88], [-5.69, 6.37, 10.99], [-1.18, 3.18, 10.99], [-3.5, 7.07, 11.11], [-6.91, 7.07, 12.82], [0.0, 0.0, 12.94], [2.23, 3.18, 12.94], [-4.55, 10.44, 13.05], [-3.39, 7.26, 14.77], [-1.16, 3.18, 14.88], [-5.71, 6.37, 14.88], [1.03, 3.89, 14.99], [-4.68, 10.26, 16.71], [-6.86, 9.55, 16.82], [0.0, 0.0, 16.82], [-6.78, 7.26, 16.94], [1.16, 4.07, 18.65], [-5.71, 6.37, 18.77], [-1.16, 3.18, 18.77], [-3.52, 7.07, 18.88], [-6.91, 7.07, 20.6], [0.0, 0.0, 20.71], [-6.86, 9.55, 20.71], [-4.55, 10.44, 20.82], [-3.39, 7.26, 22.54], [-1.16, 3.18, 22.65], [-5.71, 6.37, 22.65], [1.03, 3.89, 22.77], [-4.59, 10.2, 24.54], [-6.73, 9.45, 24.44], [-4.6, 12.67, 24.56], [-6.77, 7.21, 24.77], [1.33, 4.09, 26.27], [-5.98, 6.46, 26.91], [-0.96, 3.23, 26.31], [-3.72, 7.05, 26.7], [-6.97, 7.29, 28.84], [-8.89, 6.33, 28.2], [1.28, 5.13, 28.58], [-4.38, 10.51, 28.72], [-1.08, 0.84, 7.03], [-3.17, 9.35, 7.7], [-5.43, 6.0, 7.63], [-1.27, 10.14, 6.9], [-2.43, 3.92, 8.97], [-4.72, 3.31, 8.88], [-9.03, 6.4, 9.05], [0.01, 7.34, 9.19], [-5.64, 4.06, 10.88], [1.09, 6.37, 10.99], [-3.5, 9.55, 10.99], [3.27, 7.07, 11.11], [-0.13, 7.07, 12.82], [-2.32, 6.37, 12.94], [-4.55, 3.18, 12.94], [-2.23, 4.07, 13.05], [-1.07, 0.89, 14.77], [-3.48, 9.55, 14.88], [1.07, 6.37, 14.88], [-1.29, 10.26, 14.99], [-2.36, 3.89, 16.71], [-0.09, 9.55, 16.82], [-2.32, 6.37, 16.82], [-0.0, 7.26, 16.94], [-5.62, 4.07, 18.65], [1.07, 6.37, 18.77], [-3.48, 9.55, 18.77], [3.26, 7.07, 18.88], [-0.13, 7.07, 20.6], [-2.32, 6.37, 20.71], [-0.09, 9.55, 20.71], [-2.23, 4.07, 20.82], [-1.07, 0.89, 22.54], [-3.48, 9.55, 22.65], [1.07, 6.37, 22.65], [-1.29, 10.26, 22.77], [-2.39, 3.93, 24.43], [-4.58, 3.31, 24.67], [-2.41, 6.4, 24.66], [-0.1, 7.38, 24.57], [-5.61, 4.19, 26.52], [1.09, 6.41, 26.23], [-3.39, 9.5, 26.65], [3.29, 7.1, 26.59], [-0.4, 7.11, 27.93], [-2.48, 6.13, 28.38], [-4.4, 3.22, 28.55], [-1.9, 3.93, 28.42], [-4.52, 7.97, 50.64], [-3.7, 10.66, 50.45], [-1.55, 9.03, 50.7], [-6.7, 4.8, 48.41], [-5.97, 7.46, 48.42], [-5.27, 10.1, 48.43], [-4.48, 7.98, 46.2], [-3.77, 10.63, 46.2], [-1.49, 9.04, 46.2], [-6.7, 4.8, 44.0], [-6.0, 7.45, 44.0], [-5.26, 10.11, 44.0], [-4.48, 7.98, 41.81], [-3.77, 10.63, 41.81], [-1.49, 9.04, 41.81], [-6.7, 4.8, 39.62], [-6.0, 7.45, 39.62], [-5.26, 10.11, 39.61], [-4.48, 7.98, 37.42], [-3.77, 10.63, 37.42], [-1.49, 9.04, 37.42], [-6.72, 4.81, 35.19], [-6.01, 7.44, 35.22], [-5.25, 10.09, 35.21], [-4.41, 7.93, 33.06], [-3.74, 10.66, 32.86], [-1.51, 9.09, 32.96], [-6.83, 4.91, 30.44], [-5.98, 7.54, 30.87], [-5.5, 10.0, 31.06], [-2.97, 3.72, 50.64], [-2.16, 6.41, 50.45], [-0.01, 4.78, 50.7], [-0.7, 6.93, 48.41], [-4.43, 3.22, 48.42], [-3.72, 5.86, 48.43], [-2.93, 3.74, 46.2], [-2.22, 6.39, 46.2], [0.06, 4.8, 46.2], [-0.7, 6.92, 44.0], [-4.45, 3.21, 44.0], [-3.72, 5.86, 44.0], [-2.93, 3.74, 41.81], [-2.22, 6.39, 41.81], [0.06, 4.8, 41.81], [-0.7, 6.92, 39.62], [-4.45, 3.21, 39.62], [-3.72, 5.86, 39.61], [-2.93, 3.74, 37.42], [-2.22, 6.39, 37.42], [0.06, 4.8, 37.42], [-0.7, 6.93, 35.18], [-4.46, 3.22, 35.22], [-3.7, 5.84, 35.23], [-2.92, 3.76, 33.0], [-2.16, 6.39, 32.96], [0.06, 4.77, 32.95], [-0.71, 6.96, 30.63], [-4.58, 3.34, 30.98], [-3.77, 5.94, 30.76], [3.03, 5.84, 50.64], [-0.61, 2.17, 50.45], [-7.55, 6.91, 50.7], [0.85, 2.68, 48.41], [1.58, 5.34, 48.42], [-2.18, 1.61, 48.43], [3.07, 5.86, 46.2], [-0.68, 2.14, 46.2], [-7.49, 6.92, 46.2], [0.84, 2.68, 44.0], [1.55, 5.33, 44.0], [-2.17, 1.61, 44.0], [3.07, 5.86, 41.81], [-0.68, 2.14, 41.81], [-7.49, 6.92, 41.81], [0.84, 2.68, 39.62], [1.55, 5.33, 39.62], [-2.17, 1.61, 39.61], [3.07, 5.86, 37.42], [-0.68, 2.14, 37.42], [-7.49, 6.92, 37.42], [0.85, 2.67, 35.2], [1.53, 5.33, 35.25], [-2.17, 1.64, 35.24], [3.1, 5.91, 33.12], [-0.64, 2.16, 32.98], [-7.48, 6.94, 32.93], [0.6, 2.54, 30.47], [1.62, 5.2, 30.98], [2.22, 7.85, 30.91]], "relaxed_positions_A": [[-3.39, 7.21, 7.03], [-0.85, 2.98, 7.7], [1.35, 6.0, 7.63], [1.05, 3.77, 6.9], [-4.75, 10.28, 8.97], [2.06, 3.31, 8.88], [-2.25, 6.4, 9.05], [-6.77, 7.34, 9.19], [1.14, 4.06, 10.88], [-5.69, 6.37, 10.99], [-1.18, 3.18, 10.99], [-3.5, 7.07, 11.11], [-6.91, 7.07, 12.82], [0.0, 0.0, 12.94], [2.23, 3.18, 12.94], [-4.55, 10.44, 13.05], [-3.39, 7.26, 14.77], [-1.16, 3.18, 14.88], [-5.71, 6.37, 14.88], [1.03, 3.89, 14.99], [-4.68, 10.26, 16.71], [-6.86, 9.55, 16.82], [0.0, 0.0, 16.82], [-6.78, 7.26, 16.94], [1.16, 4.07, 18.65], [-5.71, 6.37, 18.77], [-1.16, 3.18, 18.77], [-3.52, 7.07, 18.88], [-6.91, 7.07, 20.6], [0.0, 0.0, 20.71], [-6.86, 9.55, 20.71], [-4.55, 10.44, 20.82], [-3.39, 7.26, 22.54], [-1.16, 3.18, 22.65], [-5.71, 6.37, 22.65], [1.03, 3.89, 22.77], [-4.6, 10.19, 24.54], [-6.75, 9.45, 24.46], [-4.61, 12.66, 24.56], [-6.78, 7.2, 24.77], [1.28, 4.05, 26.28], [-6.0, 6.47, 26.93], [-1.01, 3.18, 26.35], [-3.73, 7.02, 26.72], [-6.98, 7.29, 28.88], [-8.88, 6.35, 28.21], [1.24, 5.08, 28.6], [-4.28, 10.52, 28.75], [-1.08, 0.84, 7.03], [-3.17, 9.35, 7.7], [-5.43, 6.0, 7.63], [-1.27, 10.14, 6.9], [-2.43, 3.92, 8.97], [-4.72, 3.31, 8.88], [-9.03, 6.4, 9.05], [0.01, 7.34, 9.19], [-5.64, 4.06, 10.88], [1.09, 6.37, 10.99], [-3.5, 9.55, 10.99], [3.27, 7.07, 11.11], [-0.13, 7.07, 12.82], [-2.32, 6.37, 12.94], [-4.55, 3.18, 12.94], [-2.23, 4.07, 13.05], [-1.07, 0.89, 14.77], [-3.48, 9.55, 14.88], [1.07, 6.37, 14.88], [-1.29, 10.26, 14.99], [-2.36, 3.89, 16.71], [-0.09, 9.55, 16.82], [-2.32, 6.37, 16.82], [-0.0, 7.26, 16.94], [-5.62, 4.07, 18.65], [1.07, 6.37, 18.77], [-3.48, 9.55, 18.77], [3.26, 7.07, 18.88], [-0.13, 7.07, 20.6], [-2.32, 6.37, 20.71], [-0.09, 9.55, 20.71], [-2.23, 4.07, 20.82], [-1.07, 0.89, 22.54], [-3.48, 9.55, 22.65], [1.07, 6.37, 22.65], [-1.29, 10.26, 22.77], [-2.39, 3.91, 24.43], [-4.59, 3.29, 24.66], [-2.41, 6.38, 24.67], [-0.1, 7.36, 24.59], [-5.63, 4.18, 26.48], [1.06, 6.37, 26.26], [-3.4, 9.47, 26.64], [3.26, 7.05, 26.61], [-0.42, 7.09, 27.98], [-2.5, 6.15, 28.48], [-4.5, 3.23, 28.55], [-1.95, 3.91, 28.45], [-4.48, 7.99, 50.58], [-3.67, 10.68, 50.39], [-1.51, 9.05, 50.64], [-6.67, 4.82, 48.35], [-5.94, 7.48, 48.36], [-5.23, 10.12, 48.37], [-4.44, 8.0, 46.14], [-3.73, 10.66, 46.14], [-1.45, 9.06, 46.14], [-6.67, 4.82, 43.94], [-5.96, 7.47, 43.94], [-5.23, 10.13, 43.94], [-4.44, 8.0, 41.75], [-3.73, 10.66, 41.75], [-1.45, 9.06, 41.75], [-6.67, 4.82, 39.56], [-5.96, 7.47, 39.56], [-5.23, 10.13, 39.55], [-4.44, 8.0, 37.36], [-3.73, 10.66, 37.36], [-1.45, 9.06, 37.36], [-6.68, 4.82, 35.15], [-5.97, 7.46, 35.19], [-5.22, 10.11, 35.19], [-4.38, 7.97, 33.05], [-3.73, 10.67, 32.9], [-1.48, 9.11, 32.96], [-6.77, 4.91, 30.49], [-5.93, 7.54, 30.9], [-5.48, 10.01, 31.06], [-2.94, 3.74, 50.58], [-2.12, 6.44, 50.39], [0.03, 4.81, 50.64], [-0.66, 6.95, 48.35], [-4.39, 3.24, 48.36], [-3.69, 5.88, 48.37], [-2.89, 3.76, 46.14], [-2.19, 6.41, 46.14], [0.09, 4.82, 46.14], [-0.66, 6.94, 43.94], [-4.42, 3.23, 43.94], [-3.68, 5.88, 43.94], [-2.89, 3.76, 41.75], [-2.19, 6.41, 41.75], [0.09, 4.82, 41.75], [-0.66, 6.94, 39.56], [-4.42, 3.23, 39.56], [-3.68, 5.88, 39.55], [-2.89, 3.76, 37.36], [-2.19, 6.41, 37.36], [0.09, 4.82, 37.36], [-0.67, 6.95, 35.15], [-4.42, 3.23, 35.19], [-3.67, 5.86, 35.2], [-2.89, 3.78, 32.99], [-2.16, 6.4, 32.96], [0.09, 4.79, 32.95], [-0.68, 7.0, 30.67], [-4.52, 3.37, 30.99], [-3.75, 5.96, 30.81], [3.07, 5.86, 50.58], [-0.57, 2.19, 50.39], [-7.52, 6.93, 50.64], [0.88, 2.7, 48.35], [1.61, 5.36, 48.36], [-2.14, 1.63, 48.37], [3.11, 5.88, 46.14], [-0.64, 2.16, 46.14], [-7.46, 6.94, 46.14], [0.88, 2.7, 43.94], [1.59, 5.35, 43.94], [-2.14, 1.64, 43.94], [3.11, 5.88, 41.75], [-0.64, 2.16, 41.75], [-7.46, 6.94, 41.75], [0.88, 2.7, 39.56], [1.59, 5.35, 39.56], [-2.14, 1.64, 39.55], [3.11, 5.88, 37.36], [-0.64, 2.16, 37.36], [-7.46, 6.94, 37.36], [0.87, 2.7, 35.16], [1.57, 5.35, 35.2], [-2.14, 1.65, 35.2], [3.15, 5.91, 33.09], [-0.63, 2.16, 32.97], [-7.44, 6.96, 32.94], [0.67, 2.56, 30.53], [1.65, 5.25, 30.99], [2.23, 7.87, 30.94]], "largest_force_eV_per_A": 0.077}, "notes_on_the_results": {"warnings": ["The joined cell has next to no gap in r²SCAN, so the offsets depend on how the states there are filled.", "The interface has rearranged, moving an atom of In in CuInS₂ by 2.1 Å. The work includes that, and another search could end elsewhere."]}, "run_times": ["structure search with the learned potential PET-MAD and D3 (186 atoms): 341 s on 16 vCPUs (AMD EPYC).", "r²SCAN+rVV10 potentials and edges of a bulk crystal in our DFT code, 2 runs (3 to 8 atoms): 5 to 6 s each on 16 vCPUs (AMD EPYC).", "HSE06 band edges of a bulk crystal in our DFT code (8 atoms): 9 s on 16 vCPUs (AMD EPYC).", "HSE06 band edges of a bulk crystal in our DFT code (3 atoms): 23 s on 16 vCPUs (AMD EPYC).", "r²SCAN+rVV10 relaxation of a slab in our DFT code, 3 runs (90 to 186 atoms): 71 to 780 s each on 16 vCPUs (AMD EPYC).", "r²SCAN+rVV10 single point of a slab in our DFT code, 3 runs (90 to 186 atoms): 59 to 502 s each on 16 vCPUs (AMD EPYC, Intel Xeon)."]}